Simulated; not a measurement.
{"series": "The size of Ag on a site of Si in crystals with a gap, at the charge +1", "what_changes": "the host", "about": "These values are gathered from the members' own records, and the series may have further members that aren't given here. A pair of members is compared in the methods that have both. The methods disagree on it if two put it in opposite orders, each by more than any stated margin, and it's otherwise too close to tell if one is within that margin. Signs are counted likewise. A percentage is null where the mean size is within the margin. Agreement between methods doesn't show that they're right.", "quantities": [{"quantity": "the relaxation volume with the Fermi level tied to the conduction band's edge, in Å³", "methods_and_checks": ["Plane-wave PAW DFT, from supercells' stresses, with each method on its own lattice. Against measurements, and as a share of their mean size, HSE06 missed the volumes of 12 dopants in Si, Ge, GaAs and diamond by 20% on average, the pressure shifts of 16 levels in Si, Ge, GaAs and InP by 19%, and the traceless dipoles of 6 defects in Si and diamond by 26%, with every clear sign right. Most of those levels' shifts are largely the band's own. No other host was checked, and so no oxide or nitride."], "members": [{"member": "3C-SiC", "HSE06": 7.6, "DD-r²SCAN": 7.8, "r²SCAN": 7.6}, {"member": "4H-SiC", "HSE06": 8.5, "DD-r²SCAN": 8.7, "r²SCAN": 8.6}, {"member": "SiGe ordered as zinc blende", "HSE06": 5.2, "DD-r²SCAN": 4.8, "r²SCAN": 4.5}, {"member": "silicon", "HSE06": 2.9, "DD-r²SCAN": 2.5, "r²SCAN": 2.2}], "agreement": {"margin": 0.7, "all methods": {"on_each_member's_sign": {"agree": 4, "disagree": 0}, "on_each_pair's_order": {"agree": 6, "disagree": 0}}, "DD-r²SCAN against HSE06": {"on_each_member's_sign": {"agree": 4, "disagree": 0}, "on_each_pair's_order": {"agree": 6, "disagree": 0}, "mean_difference": -0.1, "mean_absolute_difference_as_percent_of_the_mean_size": 5.0, "mean_absolute_difference_in_changes_between_members_as_percent_of_their_mean_size": 12.5}, "r²SCAN against HSE06": {"on_each_member's_sign": {"agree": 4, "disagree": 0}, "on_each_pair's_order": {"agree": 6, "disagree": 0}, "mean_difference": -0.325, "mean_absolute_difference_as_percent_of_the_mean_size": 6.2, "mean_absolute_difference_in_changes_between_members_as_percent_of_their_mean_size": 16.1}}}]}